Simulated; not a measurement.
{"material": "F-43m GaAs(110) on Pbam Bi₂Al₄O₉(010)", "family": "junctions of semiconductors and insulators", "design": {"substrate": "Bi2Al4O9", "film": "GaAs", "fit": 1}, "method": "One abrupt interface between two stoichiometric slabs in vacuum, at 0 K, with the film strained to the substrate. Indices are on the axes of each space group's standard setting. Each crystal was relaxed beforehand in r²SCAN+rVV10 in VASP. The learned potential PET-MAD ranked its faces and endings, and with D3 chose the arrangement, and but for magnetic metals and some other magnets set the film's thinning and inner displacements and each slab's far face, which DFT holds as they are. r²SCAN+rVV10 in our DFT code (PAW, 480 eV, dipole correction) relaxed up to 6 Å on each side of the interface, and the same atoms of each slab alone, for up to three pairs of endings. The values are those of the pair with the highest work of separation less the cost of its two cuts, which is the potential's less what the bare slabs gain in DFT. Band edges are those of the unstrained bulk crystals in HSE06, plus any spin–orbit shift from r²SCAN in VASP, lined up by the atoms' potentials in each slab's middle, and followed to the interface along any field there.", "check_against_measurements": {"summary": "The valence offsets were compared with published measurements on 103 pairs, whatever face was measured, and the conduction offsets on 40, many of them derived from measured gaps. They were 0.91 and 0.93 eV off (root mean square). Half of the valence offsets were within 0.38 eV, but 19 missed by over 1 eV, and the worst by 3.9 eV. Sorted afterwards, those with a face that is said to be made neutral by a partly filled plane, or with a warning of a field, did no better than predicting no change, and those with a gap of over 6 eV were about 1.2 eV off. The work and the dipole are unchecked. About a fifth of the library was added after this comparison: most of its magnets, ordered alloys and semimetals, every crystal of over 24 atoms, and those with Pr, Nd or a noble gas.", "properties": {"valence offset": {"bar": "missed, with a mean error in a change of 0.92 eV, against a bar of 0.35 and 1.76 for predicting no change", "least_change_taken_as_resolved": "0.95 eV"}, "conduction offset": {"bar": "missed, with a mean error in a change of 0.70 eV, against a bar of 0.35 and 1.42 for predicting no change", "least_change_taken_as_resolved": "0.95 eV"}}}, "known_limit": "Our DFT code often warns that a k-mesh, which is shifted off Γ, lacks the crystal's symmetry. For 107 bulk crystals with that warning, the HSE06 gaps were within 0.1 eV of VASP's. Its effect on the slabs is untested.", "warnings": ["Only those faces of Bi₂Al₄O₉ that have small cells were tried, so it may have one of lower energy.", "Nothing tests how far the two crystals would react in time, or whether this interface could be grown. Other faces, endings or oxygen contents can give very different values."], "substrate": {"formula": "Bi2Al4O9", "space_group": "Pbam", "lattice_lengths_A": [7.695, 8.102, 5.677], "face": "(010)", "cells_in_the_ending": 1, "outer_planes_before_relaxing": "Bi, O₂ at 0.3 Å, Al at 1.4 Å, O₂ at 2.1 Å", "on_the_relaxed_bare_face": "each element's outermost atom lies at a depth of 0.0 Å for Bi, 0.3 Å for O and 1.5 Å for Al", "hse06_gap_eV": 3.86, "r2scan_rvv10_gap_without_spin_orbit_coupling_eV": 3.17, "spin_orbit_coupling_included": true, "bare_ionisation_energy_eV": 6.43, "bare_electron_affinity_eV": 2.57}, "film": {"formula": "GaAs", "space_group": "F-43m", "lattice_lengths_A": [5.65, 5.65, 5.65], "face": "(110)", "cells_in_the_ending": 1, "outer_planes_before_relaxing": "GaAs, GaAs at 2.0 Å", "on_the_relaxed_bare_face": "each element's outermost atom lies at a depth of 0.0 Å for As and 0.7 Å for Ga", "note": "The lattice lengths are the unstrained crystal's, and the bare levels the strained film's.", "hse06_gap_eV": 1.31, "r2scan_rvv10_gap_without_spin_orbit_coupling_eV": 1.02, "spin_orbit_coupling_included": true, "bare_ionisation_energy_eV": 5.12, "bare_electron_affinity_eV": 3.81}, "fit": "2 cells of GaAs(110) on 1 of Bi₂Al₄O₉(010), with [001] along [001], in 43.7 Å² and 123 atoms; the film is strained by +0.5% and −3.7% in the plane and +0.6% along its normal", "values": {"valence_offset_eV": 2.59, "conduction_offset_eV": 0.04, "work_of_separation_J_per_m2": 0.43, "shortest_distance_across_A": 1.92, "interface_dipole_eV": 1.27, "alignment": "between types I and II, as the two conduction edges are nearly level"}, "standard_errors": {}, "definitions": {"valence_offset_eV": "The film's valence edge less the substrate's.", "conduction_offset_eV": "The film's conduction edge less the substrate's.", "work_of_separation_J_per_m2": "The energy to part the interface into two relaxed slabs, with the film still strained.", "shortest_distance_across_A": "The shortest distance between an atom of the substrate and one of the film.", "interface_dipole_eV": "How far joining raises the film's levels against the substrate's, from where a common vacuum level puts them."}, "search": ["the learned potential PET-MAD, with D3's dispersion, relaxed 32 placings, and has a work of separation of 0.42 J/m² for this one", "Bi₂Al₄O₉ ends, before relaxing and in one cell of its face, in Bi, O₂ at 0.3 Å, Al at 1.4 Å, O₂ at 2.1 Å", "GaAs ends, before relaxing and in one cell of its face, in GaAs, GaAs at 2.0 Å"], "other_endings": [], "bonding": "shortest distance across 1.92 Å (Ga–O, the film's atom first); contacts within 1.17 times their covalent radii and 0.7 Å of both atoms' shortest: Ga–O 2.3 per nm² at 1.92 Å, As–Bi 2.3 per nm² at 2.89 Å", "structure": {"cell_A": [[5.677, 0.0, 0.0], [0.0, 7.695, 0.0], [0.0, 0.0, 60.48]], "symbols": "Bi O O Al O O Al Al O O O Al Bi O O O O Bi Al O O Al Al O O O Al Bi O O O O Bi Al O O Al Al O O O Al Bi O O O O Bi Al O O Al Al O O O Al Bi O O O O Bi Al O O Al Al O O O Al O O Bi Ga As Ga As Ga As Ga As Ga As Ga As Ga As Ga As Ga As Ga As Ga As Ga As Ga As Ga As Ga As Ga As Ga As Ga As Ga As Ga As Ga As Ga As Ga As Ga As", "substrate_atoms": 75, "positions_from_the_learned_potential_A": [[5.57, 1.95, 7.53], [1.67, 2.85, 7.77], [4.44, 3.17, 8.7], [2.82, 2.62, 9.06], [2.89, 0.83, 9.35], [0.07, 0.73, 9.28], [4.26, 7.64, 10.22], [1.49, 7.62, 10.21], [2.35, 3.44, 10.53], [0.03, 6.53, 10.67], [2.86, 6.43, 10.59], [2.77, 4.88, 11.43], [0.13, 2.69, 11.41], [1.45, 0.92, 11.77], [4.27, 0.93, 11.76], [4.23, 4.78, 12.46], [1.39, 4.86, 12.55], [5.62, 6.42, 12.81], [2.87, 1.15, 12.84], [2.83, 2.78, 13.47], [0.0, 2.75, 13.6], [1.48, 3.85, 14.16], [4.2, 3.85, 14.16], [2.84, 0.0, 14.16], [0.0, 4.95, 14.71], [2.84, 4.91, 14.86], [2.84, 6.55, 15.47], [0.0, 1.28, 15.49], [1.42, 2.87, 15.83], [4.26, 2.87, 15.83], [4.26, 6.72, 16.54], [1.42, 6.72, 16.54], [0.0, 5.13, 16.87], [2.84, 2.7, 16.89], [2.84, 1.06, 17.5], [0.0, 1.1, 17.65], [4.2, 0.0, 18.21], [1.48, 0.0, 18.21], [2.84, 3.85, 18.21], [0.0, 6.59, 18.76], [2.84, 6.64, 18.91], [2.84, 4.99, 19.52], [0.0, 2.56, 19.54], [1.42, 0.97, 19.88], [4.26, 0.97, 19.88], [4.26, 4.82, 20.59], [1.42, 4.82, 20.59], [0.0, 6.41, 20.92], [2.84, 1.14, 20.94], [2.84, 2.79, 21.55], [0.0, 2.75, 21.7], [1.48, 3.85, 22.26], [4.2, 3.85, 22.26], [2.84, 0.0, 22.26], [5.66, 4.93, 22.86], [2.84, 4.9, 22.95], [2.81, 6.54, 23.56], [0.05, 1.29, 23.59], [1.44, 2.9, 23.96], [4.28, 2.84, 23.89], [4.23, 6.74, 24.64], [1.42, 6.72, 24.67], [5.57, 5.01, 25.0], [2.89, 2.8, 25.0], [2.82, 1.22, 25.82], [5.67, 1.15, 25.73], [4.2, 0.06, 26.18], [1.43, 0.03, 26.19], [3.19, 4.2, 25.97], [5.62, 6.93, 27.06], [2.83, 6.82, 27.1], [2.77, 5.03, 27.43], [3.93, 4.54, 28.71], [1.15, 4.63, 27.95], [5.64, 5.95, 28.94], [0.36, 2.33, 52.26], [4.81, 0.41, 52.95], [3.63, 0.41, 50.79], [2.17, 2.33, 50.67], [0.76, 2.34, 48.66], [4.98, 0.41, 48.7], [3.62, 0.42, 46.68], [2.16, 2.34, 46.68], [0.78, 2.34, 44.67], [5.0, 0.42, 44.67], [3.62, 0.42, 42.66], [2.16, 2.34, 42.66], [0.78, 2.34, 40.65], [5.0, 0.42, 40.65], [3.62, 0.42, 38.64], [2.16, 2.34, 38.64], [0.78, 2.34, 36.63], [5.0, 0.42, 36.63], [3.58, 0.43, 34.66], [2.15, 2.37, 34.61], [0.85, 2.39, 32.51], [5.08, 0.46, 32.74], [3.31, 0.55, 31.16], [1.91, 2.23, 30.29], [0.36, 6.18, 52.26], [4.81, 4.25, 52.95], [3.63, 4.26, 50.79], [2.17, 6.18, 50.67], [0.76, 6.19, 48.66], [4.98, 4.26, 48.7], [3.62, 4.26, 46.68], [2.16, 6.19, 46.68], [0.78, 6.19, 44.67], [5.0, 4.26, 44.67], [3.62, 4.26, 42.66], [2.16, 6.19, 42.66], [0.78, 6.19, 40.65], [5.0, 4.26, 40.65], [3.62, 4.26, 38.64], [2.16, 6.19, 38.64], [0.78, 6.19, 36.63], [5.0, 4.26, 36.63], [3.66, 4.25, 34.56], [2.17, 6.16, 34.67], [0.75, 6.14, 32.69], [4.96, 4.23, 32.46], [3.33, 4.15, 30.48], [2.18, 6.23, 30.78]], "relaxed_positions_A": [[5.57, 1.95, 7.53], [1.67, 2.85, 7.77], [4.44, 3.17, 8.7], [2.82, 2.62, 9.06], [2.89, 0.83, 9.35], [0.07, 0.73, 9.28], [4.26, 7.64, 10.22], [1.49, 7.62, 10.21], [2.35, 3.44, 10.53], [0.03, 6.53, 10.67], [2.86, 6.43, 10.59], [2.77, 4.88, 11.43], [0.13, 2.69, 11.41], [1.45, 0.92, 11.77], [4.27, 0.93, 11.76], [4.23, 4.78, 12.46], [1.39, 4.86, 12.55], [5.62, 6.42, 12.81], [2.87, 1.15, 12.84], [2.83, 2.78, 13.47], [0.0, 2.75, 13.6], [1.48, 3.85, 14.16], [4.2, 3.85, 14.16], [2.84, 0.0, 14.16], [0.0, 4.95, 14.71], [2.84, 4.91, 14.86], [2.84, 6.55, 15.47], [0.0, 1.28, 15.49], [1.42, 2.87, 15.83], [4.26, 2.87, 15.83], [4.26, 6.72, 16.54], [1.42, 6.72, 16.54], [0.0, 5.13, 16.87], [2.84, 2.7, 16.89], [2.84, 1.06, 17.5], [0.0, 1.1, 17.65], [4.2, 0.0, 18.21], [1.48, 0.0, 18.21], [2.84, 3.85, 18.21], [0.0, 6.59, 18.76], [2.84, 6.64, 18.91], [2.84, 4.99, 19.52], [0.0, 2.56, 19.54], [1.42, 0.97, 19.88], [4.26, 0.97, 19.88], [4.26, 4.82, 20.59], [1.42, 4.82, 20.59], [0.0, 6.41, 20.92], [2.84, 1.14, 20.94], [2.84, 2.79, 21.55], [0.0, 2.75, 21.7], [1.48, 3.85, 22.26], [4.2, 3.85, 22.26], [2.84, 0.0, 22.26], [5.66, 4.94, 22.86], [2.84, 4.91, 22.94], [2.81, 6.54, 23.56], [0.05, 1.29, 23.61], [1.44, 2.9, 23.95], [4.28, 2.84, 23.89], [4.23, 6.76, 24.63], [1.42, 6.73, 24.66], [5.57, 5.04, 25.02], [2.89, 2.81, 25.0], [2.82, 1.23, 25.82], [5.67, 1.17, 25.75], [4.2, 0.06, 26.19], [1.43, 0.03, 26.2], [3.2, 4.22, 25.96], [5.62, 6.9, 27.02], [2.83, 6.82, 27.1], [2.76, 5.03, 27.44], [3.93, 4.52, 28.71], [1.13, 4.63, 27.92], [5.63, 5.95, 28.94], [0.37, 2.31, 52.24], [4.82, 0.39, 52.93], [3.64, 0.39, 50.76], [2.18, 2.32, 50.65], [0.77, 2.32, 48.64], [4.99, 0.4, 48.68], [3.63, 0.4, 46.66], [2.17, 2.32, 46.66], [0.79, 2.32, 44.65], [5.01, 0.4, 44.65], [3.63, 0.4, 42.64], [2.17, 2.32, 42.64], [0.79, 2.32, 40.63], [5.01, 0.4, 40.63], [3.63, 0.4, 38.62], [2.17, 2.32, 38.62], [0.79, 2.32, 36.61], [5.01, 0.4, 36.61], [3.59, 0.41, 34.64], [2.16, 2.35, 34.59], [0.87, 2.37, 32.51], [5.09, 0.45, 32.7], [3.32, 0.56, 31.13], [1.9, 2.23, 30.27], [0.37, 6.16, 52.24], [4.82, 4.23, 52.93], [3.64, 4.24, 50.76], [2.18, 6.16, 50.65], [0.77, 6.17, 48.64], [4.99, 4.24, 48.68], [3.63, 4.24, 46.66], [2.17, 6.17, 46.66], [0.79, 6.17, 44.65], [5.01, 4.24, 44.65], [3.63, 4.24, 42.64], [2.17, 6.17, 42.64], [0.79, 6.17, 40.63], [5.01, 4.24, 40.63], [3.63, 4.24, 38.62], [2.17, 6.17, 38.62], [0.79, 6.17, 36.61], [5.01, 4.24, 36.61], [3.67, 4.23, 34.55], [2.17, 6.14, 34.63], [0.74, 6.12, 32.66], [4.97, 4.2, 32.44], [3.33, 4.14, 30.5], [2.19, 6.23, 30.75]], "largest_force_eV_per_A": 0.049}, "run_times": ["structure search with the learned potential PET-MAD and D3 (123 atoms): 273 s on 16 vCPUs (Intel Xeon).", "r²SCAN+rVV10 potentials and edges of a bulk crystal in our DFT code, 2 runs (2 to 30 atoms): 7 to 9 s each on 16 vCPUs (AMD EPYC, Intel Xeon).", "HSE06 band edges of a bulk crystal in our DFT code (30 atoms): 16 s on 60 vCPUs (AMD EPYC).", "HSE06 band edges of a bulk crystal in our DFT code (2 atoms): 11 s on 16 vCPUs (Intel Xeon).", "r²SCAN+rVV10 relaxation of a slab in our DFT code, 3 runs (48 to 123 atoms): 52 to 853 s each on 16 vCPUs (AMD EPYC).", "r²SCAN+rVV10 single point of a slab in our DFT code, 3 runs (48 to 123 atoms): 33 to 163 s each on 16 vCPUs (AMD EPYC)."]}